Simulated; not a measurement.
{"formula": "Sc2Rh5B2P", "space_group": "P4/mbm", "property": "Bader charges", "method": {"name": "r²SCAN, with Bader's analysis of the density", "program": "our DFT code", "known_error": "In our tests on over 100 crystals, our DFT code's and VASP's mean charges of an element differed by 0.01 e in the median, and by about 0.3 e at most, in perchlorates, where our DFT code's match a calculation with all the electrons."}, "notes": ["Sites are numbered by element in the order of the structure's list, and are given only where an element's atoms differ by 0.05 e or more.", "A Bader charge is not an oxidation state: in a salt it's usually smaller, and in an alloy it also counts how the atoms share the space.", "Our own script averages the atoms' charges, and gives any maximum of the density on a bond between two like atoms of a non-metal or metalloid to those atoms.", "Electrons between the atoms, as in an electride, count as an atom's unless the density has a maximum there."], "values": {"mean_charges_e": {"Sc": 1.65, "Rh": -0.51, "B": -0.19, "P": -0.35}, "charges_of_unlike_sites_e": {"Rh1": -0.59, "Rh2": -0.49}, "mean_basin_volumes_Å3": {"Sc": 9.6, "Rh": 15.9, "B": 7.8, "P": 14.5}}, "structure": {"cell": {"a": 9.032, "c": 3.16}, "sites": [["Sc", "4g", 0.1738, 0.6738, 0], ["Rh", "2c", 0, 0.5, 0.5], ["Rh", "8j", 0.0719, 0.2117, 0.5], ["B", "4g", 0.3756, 0.8756, 0], ["P", "2a", 0, 0, 0]], "relaxed_in": "r²SCAN", "starting_structure": "a guess, made by putting other elements into another crystal's structure, and relaxing or resizing it with learned potentials"}, "ground_state": {"method": "r²SCAN", "program": "our DFT code", "energy_above_hull_meV_per_atom": 2, "magnetic_order": "none"}, "run_times": {"this_property": ["Our DFT code, r²SCAN single point with Bader charges (20 atoms, 352 k-points): 35 s on 16 vCPUs (Intel Xeon)."]}}